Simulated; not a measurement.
{"formula": "Ra2ScPaO6", "space_group": "Fm-3m", "property": "effective masses", "method": {"name": "r²SCAN without spin–orbit coupling or phonons, as the bare bands' conductivity masses, averaged over each edge's carriers at 300 K", "program": "The DFT code and BoltzTraP2 26.3.1"}, "notes": ["The distance to the next band is the least at one k-point, among the states within 0.1 eV of the edge.", "A density-of-states mass gives the effective density of states at 300 K, and can lie under the conductivity mass where a band isn't parabolic.", "Values are capped at 50 mₑ. A heavier mass is only rough, and the interpolation's noise can make it far too light.", "In reality an actinide's 5f bands are much changed by spin–orbit coupling and by correlation, which are left out, so the figures for any edge that is made of them are only a rough guide.", "The remaining notes are on the crystal's structure and ground state.", "Nearly all the compounds of Ra from which the hull is built are copies of like elements' compounds, so a missing competing phase is likelier than usual.", "Few compounds of Pa have been made, so a missing competing phase is likelier than usual.", "Where empty 5f levels set the gap, that in r²SCAN can be far narrower than a hybrid functional's, and we haven't tested it against measurement.", "With spin–orbit coupling a gap in r²SCAN is usually too narrow, so it needn't be nearer the real one than the gap without."], "caution": "Some of these results are doubtful; see the notes after them.", "structure": {"cell": {"a": 8.638}, "sites": [["Ra", "8c", 0.25, 0.25, 0.25], ["Sc", "4a", 0, 0, 0], ["Pa", "4b", 0.5, 0.5, 0.5], ["O", "24e", 0.2473, 0, 0]], "relaxed_in": "r²SCAN", "starting_structure": "a guess, made by putting other elements into another crystal's structure, with its cell estimated from like compounds, by learned potentials and a fit to DFT's volumes"}, "values": {"electron_mass_mₑ": "over 50", "electron_density_of_states_mass_mₑ": 33, "effective_density_of_conduction_states_at_300_K_per_cm3": 4.8e+21, "conduction_bottom_at": "Γ", "distance_to_the_next_conduction_band_eV": 0.43, "hole_mass_mₑ": 1.5, "hole_density_of_states_mass_mₑ": 11, "effective_density_of_valence_states_at_300_K_per_cm3": 9.5e+20, "valence_top_at": "W", "distance_to_the_next_valence_band_eV": 0.0}, "ground_state": {"method": "r²SCAN", "program": "dft", "energy_above_hull_meV_per_atom": 0, "magnetic_order": "none"}, "notes_on_the_results": {"notes": ["Electrons, whose edge lies at Γ: 88 mₑ in all directions. Their density-of-states mass, with all bands and valleys, is 33.0 mₑ. At the edge's own wavevector, the next band lies 0.81 eV higher. Among the states within 0.1 eV of the edge, that vertical distance falls to about 0.43 eV.", "Two bands meet at the valence top, to within 5 meV.", "HSE06 puts the conduction bottom at L, so the electrons' masses may differ from these.", "With spin–orbit coupling the conduction bottom is at L, so the electrons' masses may differ from these."], "on_the_method": {"known_error": "We have no test on bands as narrow as its electrons', whose masses depend strongly on the functional, and whose real carriers often hop as small polarons."}}, "run_times": {"this_property": ["r²SCAN single point with band energies, 4 runs (10 atoms, 4×4×4 k-mesh): from 9 s (bands at 1 k-point) to 21 s (bands at 124 k-points) on 4 vCPUs (Intel Xeon), summing to 58 s.", "r²SCAN single point with band energies, 3 runs (10 atoms, 4×4×4 k-mesh): from 8 s (bands at 320 k-points) to 18 s (bands at 250 k-points) on 16 vCPUs, summing to 38 s.", "BoltzTraP2, band interpolation and Boltzmann transport (10 atoms, 7 bands, 482 irreducible k-points): 19 s on 4 vCPUs (AMD EPYC).", "Together these used 15 vCPU-minutes."]}}